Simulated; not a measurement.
{"series": "Thermal ALD on Ni(111) with (CH3)2NNH2", "what_changes": "the metal's precursor", "about": "These values are gathered from the members' own records, and the series may have further members that aren't given here. A pair of members is compared in the methods that have both. The methods disagree on it if two put it in opposite orders, each by more than any stated margin, and it's otherwise too close to tell if one is within that margin. Signs are counted likewise. A percentage is null where the mean size is within the margin. Agreement between methods doesn't show that they're right.", "quantities": [{"quantity": "the lowest temperature at which the film grows, limited or not, in K", "methods_and_checks": ["Our own mean-field simulations of thermal ALD on one face of the film, every 25 °C from 50 to 650 °C, with rate constants from plane-wave DFT: rev-vdW-DF2's structures and vibrations, and each functional's single points. Doses are 10 Pa of the precursor for 2 s and 100 Pa of each co-reactant for 10 s. optB88-vdW is close kin to rev-vdW-DF2, and RPBE has no dispersion, which can give a molecule a false barrier to landing. The model has only the film's own surface and buries free carbon only where a quantity says so, so it can miss the decomposition that ends a real window. It assumes that by-products never return, so that an uphill cycle can run, that a dose of Si or B limits itself, and that just one layer of a compound film can react in a cycle, and mixes freely. It also assumes that H and a co-reactant's own species don't crowd the precursor's, though in DFT's layers they do. Many windows rest on that, so a note gives rev-vdW-DF2's value with shared crowding where it differs. Each cycle has its own list of steps, whose choice can change a carbon-bearing precursor's growth hundreds of times, and decide whether there is any. A full layer can jam, since a step's products need their whole size in it, which can give a false lack of growth. Growth can be very sensitive to those sizes: making one residue 7% smaller cut one cycle's a hundredfold, and giving fragments that differ only in H their own sizes, in place of one, moved some onsets by over 200 K, in several functionals alike. Growth counts as the film's where it's near its composition, the precursor doesn't go on depositing with its residues, and no one foreign solid stays favoured, with over one atom a nm² of its foreign elements on the face, through all the doses (in unlimited growth, the precursor's) of the last cycle, or of most of the last ones where they swing. One usually is after some dose, so a real film may be impure. Growth doesn't count as self-limited where a longer dose of the precursor, or of a co-reactant with Al or Zn, was found to raise the deposit steeply, to several layers. All four functionals put every checked deposition from a halide, a carbonyl or RuO4 too far uphill, by about half of its enthalpy's mean size, so a lack of growth, or etching, may be false even where they agree. This model missed our pass mark against published processes (70% of each outcome right, and temperatures within 50 K, better than guessing their median and 75% in order). So did an earlier version, whose cases guided its changes. It ran at its own doses, on flat faces, and is fitted to no case, but wasn't built blind to any. Growth counted, self-limited or not, at any temperature that the paper tried, unless one foreign solid stayed favoured. The figures are rev-vdW-DF2's. Its new cases are too few for a pass. Of 6 processes that grew the metal, it grew it in 3, but all of those are just old cases with one more dose. In 6 that grew an oxide or a nitride, it grew no metal, but nothing else either. For 7 precursors, its temperatures of decomposition were a mean 219 K from the published ones (42% of the absolute temperature; +162 K with its sign), or 120 K (23%; +40 K) if their carbon can become graphite, against 85 K for guessing their median. Many of the published ones are only upper bounds, and one is disputed. On the old cases, which are no test of the changes, it grew the metal in 19 of the 24 that did (RPBE in 4, and rev-vdW-DF2 in 2 if every adsorbate crowds every other), and wrongly in 3 of the 11 that didn't. It was off by 78 K (16%; +58 K) in 18 lowest reported temperatures of growth, against 47 K for guessing, and by 267 K (50%; +255 K) in 8 of decomposition, or 126 K (24%; +37 K) with graphite, against 86 K. Temperatures outside 50 to 650 °C count as those ends, and without graphite 9 of the 15 precursors didn't decompose below 650 °C. Most of the processes that grew the metal burn the ligands of Ru, Rh or Ir, and none confirms the model's growth from a chloride, or of a silicide or an aluminide. The model also missed our pass mark on published processes for Co, Cu, Ni, Pt, W and four nitrides, with no silicide or aluminide among them. They were listed beforehand, but the model was then changed after runs on closely related cycles, and a few weren't calculated. In rev-vdW-DF2 it grew the metal in 13 of 15 that did (7 if every adsorbate crowds every other, and 4 in RPBE), though two of those were only a Cu precursor's own decomposition. The count stayed at 13 until more of nitrogen's steps were added, which made it 14, but that came after these results had been seen, so the gain is no test. It grew the metal in just 2 of 12 more that had been set aside as poorer tests. It grew a conducting nitride in 2 of 10 that did, and only from 450 °C. Of 28 that gave an oxide, another nitride or nothing, it wrongly grew the conductor in 11 (4 with that crowding), and nothing in 14. With O₂ or O₃ as the only co-reactant, all 12 processes of Co, Cu, Ni and W really gave oxides, but it gave the metal in 7. It was off by a mean 122 K (23% of the absolute temperature; +89 K with its sign) in 11 lowest reported temperatures of growth, most of all on the nitrides, against 79 K for guessing their median. In 11 temperatures of decomposition, many only bounds and none on Cu or Ni, it was off by 264 K (51%; +264 K), or 135 K (26%; +84 K) with graphite, against 66 K. Those figures count as 650 °C the 2 that didn't grow below that, and the 7 that didn't decompose (1 with graphite)."], "members": [{"member": "Ni(CH2CHCH2)2", "note": "None up to 923 K in rev-vdW-DF2, r²SCAN+rVV10, optB88-vdW and RPBE. The cycles already deposit from 498 K in rev-vdW-DF2 (solid C), 573 K in r²SCAN+rVV10 (solid C) and 473 K in optB88-vdW (solid C), and only the favouring of that solid keeps this from counting. How much of it would form wasn't calculated. The precursor's carbon has no sink in the model's main runs, so any that stays shuts the face, and limits the growth by assumption. A lack of deposition by the precursor alone, or a window's upper end, is therefore no sign that it's stable. In the other limit, if its carbon can also become graphite with no barrier, which may be too easy, the precursor alone first goes on depositing at 150 °C in rev-vdW-DF2. Only bare C atoms and chains become graphite, so any other fragments can jam the face, and delay that by over 100 K."}, {"member": "Ni(CH2CHCH2)Cp", "note": "None up to 923 K in rev-vdW-DF2, r²SCAN+rVV10, optB88-vdW and RPBE. The cycles already deposit from 823 K in rev-vdW-DF2 (solid C), 848 K in r²SCAN+rVV10 (solid C) and 798 K in optB88-vdW (solid C), and only the favouring of that solid keeps this from counting. How much of it would form wasn't calculated. The precursor's carbon has no sink in the model's main runs, so any that stays shuts the face, and limits the growth by assumption. A lack of deposition by the precursor alone, or a window's upper end, is therefore no sign that it's stable. In the other limit, if its carbon can also become graphite with no barrier, which may be too easy, the precursor alone first goes on depositing at 300 °C in rev-vdW-DF2. Only bare C atoms and chains become graphite, so any other fragments can jam the face, and delay that by over 100 K."}, {"member": "Ni(CO)4", "note": "None up to 923 K in rev-vdW-DF2, r²SCAN+rVV10 and optB88-vdW. Perhaps lower in RPBE. The cycles already deposit from 348 K in rev-vdW-DF2 (solid C), 348 K in r²SCAN+rVV10 (solid C) and 348 K in optB88-vdW (solid C), and only the favouring of that solid keeps this from counting. How much of it would form wasn't calculated. With no Hubbard U, rev-vdW-DF2 forms NiO from its elements with a static energy of -1.50 eV, 40% less in size than r²SCAN+rVV10's -2.51, so it may miss an oxide. The precursor's carbon has no sink in the model's main runs, so any that stays shuts the face, and limits the growth by assumption. A lack of deposition by the precursor alone, or a window's upper end, is therefore no sign that it's stable. In the other limit, if its carbon can also become graphite with no barrier, which may be too easy, the precursor alone first goes on depositing at 75 °C in rev-vdW-DF2. Only bare C atoms and chains become graphite, so any other fragments can jam the face, and delay that by over 100 K. Near or below the simulated amounts of N*, DFT's layers rebuild the face or react, so their saturation is unsure, and a real face may go on reacting.", "RPBE": 323.0}, {"member": "Ni(EtCp)2", "note": "None up to 923 K in rev-vdW-DF2, r²SCAN+rVV10, optB88-vdW and RPBE. The precursor's carbon has no sink in the model's main runs, so any that stays shuts the face, and limits the growth by assumption. A lack of deposition by the precursor alone, or a window's upper end, is therefore no sign that it's stable. In the other limit, if its carbon can also become graphite with no barrier, which may be too easy, the precursor alone first goes on depositing at 350 °C in rev-vdW-DF2. Only bare C atoms and chains become graphite, so any other fragments can jam the face, and delay that by over 100 K."}, {"member": "Ni(Me-amd)2", "note": "None up to 923 K in rev-vdW-DF2, r²SCAN+rVV10, optB88-vdW and RPBE. The cycles already deposit from 598 K in rev-vdW-DF2 (solid C) and 573 K in optB88-vdW (solid C), and only the favouring of that solid keeps this from counting. How much of it would form wasn't calculated. The precursor's carbon has no sink in the model's main runs, so any that stays shuts the face, and limits the growth by assumption. A lack of deposition by the precursor alone, or a window's upper end, is therefore no sign that it's stable. In the other limit, if its carbon can also become graphite with no barrier, which may be too easy, the precursor alone first goes on depositing at 300 °C in rev-vdW-DF2. Only bare C atoms and chains become graphite, so any other fragments can jam the face, and delay that by over 100 K."}, {"member": "Ni(acac)2", "note": "None up to 923 K in rev-vdW-DF2, r²SCAN+rVV10, optB88-vdW and RPBE. The cycles already deposit from 648 K in rev-vdW-DF2 (solid C) and 548 K in optB88-vdW (solid C), and only the favouring of that solid keeps this from counting. How much of it would form wasn't calculated. With no Hubbard U, rev-vdW-DF2 forms NiO from its elements with a static energy of -1.50 eV, 40% less in size than r²SCAN+rVV10's -2.51, so it may miss an oxide. The precursor's carbon has no sink in the model's main runs, so any that stays shuts the face, and limits the growth by assumption. A lack of deposition by the precursor alone, or a window's upper end, is therefore no sign that it's stable. In the other limit, if its carbon can also become graphite with no barrier, which may be too easy, the precursor alone first goes on depositing at 225 °C in rev-vdW-DF2. Only bare C atoms and chains become graphite, so any other fragments can jam the face, and delay that by over 100 K."}, {"member": "Ni(dmap)2", "note": "None up to 923 K in rev-vdW-DF2, r²SCAN+rVV10, optB88-vdW and RPBE. The cycles already deposit from 598 K in rev-vdW-DF2 (solid C), 798 K in r²SCAN+rVV10 (solid C) and 598 K in optB88-vdW (solid C), and only the favouring of that solid keeps this from counting. How much of it would form wasn't calculated. With no Hubbard U, rev-vdW-DF2 forms NiO from its elements with a static energy of -1.50 eV, 40% less in size than r²SCAN+rVV10's -2.51, so it may miss an oxide. The precursor's carbon has no sink in the model's main runs, so any that stays shuts the face, and limits the growth by assumption. A lack of deposition by the precursor alone, or a window's upper end, is therefore no sign that it's stable. In the other limit, if its carbon can also become graphite with no barrier, which may be too easy, the precursor alone first goes on depositing at 150 °C in rev-vdW-DF2. Only bare C atoms and chains become graphite, so any other fragments can jam the face, and delay that by over 100 K. Growth counts as self-limited at 325 to 350 °C in optB88-vdW, though it's unlimited at a lower temperature. Only thresholds tell the two apart, so it may still rise in step with the dose."}, {"member": "Ni(iPr-dad)2", "note": "None up to 923 K in rev-vdW-DF2, r²SCAN+rVV10, optB88-vdW and RPBE. The cycles already deposit from 898 K in optB88-vdW (solid C), and only the favouring of that solid keeps this from counting. How much of it would form wasn't calculated. The precursor's carbon has no sink in the model's main runs, so any that stays shuts the face, and limits the growth by assumption. A lack of deposition by the precursor alone, or a window's upper end, is therefore no sign that it's stable. In the other limit, if its carbon can also become graphite with no barrier, which may be too easy, the precursor alone first goes on depositing at 200 °C in rev-vdW-DF2. Only bare C atoms and chains become graphite, so any other fragments can jam the face, and delay that by over 100 K. Near or below the simulated amounts of N*, DFT's layers rebuild the face or react, so their saturation is unsure, and a real face may go on reacting."}, {"member": "Ni(tmeda)Cl2", "note": "None up to 923 K in rev-vdW-DF2, r²SCAN+rVV10 and RPBE. With shared crowding, 623 K. The cycles already deposit from 573 K in rev-vdW-DF2 (solid C) and 623 K in RPBE (solid C), and only the favouring of that solid keeps this from counting. How much of it would form wasn't calculated. The precursor's carbon has no sink in the model's main runs, so any that stays shuts the face, and limits the growth by assumption. A lack of deposition by the precursor alone, or a window's upper end, is therefore no sign that it's stable. In the other limit, if its carbon can also become graphite with no barrier, which may be too easy, the precursor alone first goes on depositing at 500 °C in rev-vdW-DF2. Only bare C atoms and chains become graphite, so any other fragments can jam the face, and delay that by over 100 K. Each functional takes free Ni(tmeda)Cl2 at its own lowest spin, with 0 unpaired electrons in rev-vdW-DF2, but 2 in r²SCAN+rVV10 and 2 in RPBE. On the face they all began from rev-vdW-DF2's spin, so one that favours another may bind it too weakly, by up to several tenths of an eV.", "optB88-vdW": 573.0}, {"member": "NiCl2", "note": "None up to 923 K in r²SCAN+rVV10. The cycles already deposit from 698 K in r²SCAN+rVV10 (solid C), and only the favouring of that solid keeps this from counting. How much of it would form wasn't calculated. For this halide the functionals may err downhill. rev-vdW-DF2's enthalpy of NiCl2(g) → Ni(s) + Cl2(g) at 25 °C is 0.29 eV, 63% under CCSD(T)'s 0.78 (which uses the metal's measured sublimation), and optB88-vdW's is near it. So their growth, above all by the precursor alone, may be false or begin too cold. In rev-vdW-DF2 NiCl2's dose is over 10,000 times its vapour pressure at 50 to 275 °C, so it would probably just condense there. The model doesn't let it, so any growth there may be false.", "rev-vdW-DF2": 598.0, "optB88-vdW": 598.0, "RPBE": 723.0}, {"member": "NiCp(NO)", "note": "None up to 923 K in rev-vdW-DF2, r²SCAN+rVV10, optB88-vdW and RPBE. The cycles already deposit from 773 K in optB88-vdW (solid C), and only the favouring of that solid keeps this from counting. How much of it would form wasn't calculated. With no Hubbard U, rev-vdW-DF2 forms NiO from its elements with a static energy of -1.50 eV, 40% less in size than r²SCAN+rVV10's -2.51, so it may miss an oxide. The precursor's carbon has no sink in the model's main runs, so any that stays shuts the face, and limits the growth by assumption. A lack of deposition by the precursor alone, or a window's upper end, is therefore no sign that it's stable. In the other limit, if its carbon can also become graphite with no barrier, which may be too easy, the precursor alone first goes on depositing at 300 °C in rev-vdW-DF2. Only bare C atoms and chains become graphite, so any other fragments can jam the face, and delay that by over 100 K."}, {"member": "NiCp2", "note": "None up to 923 K in rev-vdW-DF2, r²SCAN+rVV10, optB88-vdW and RPBE. The precursor's carbon has no sink in the model's main runs, so any that stays shuts the face, and limits the growth by assumption. A lack of deposition by the precursor alone, or a window's upper end, is therefore no sign that it's stable. In the other limit, if its carbon can also become graphite with no barrier, which may be too easy, the precursor alone first goes on depositing at 275 °C in rev-vdW-DF2. Only bare C atoms and chains become graphite, so any other fragments can jam the face, and delay that by over 100 K."}]}, {"quantity": "the lowest temperature at which the precursor by itself goes on depositing its metal, or a carbide, nitride, oxide or phosphide of it, in K", "methods_and_checks": ["Our own mean-field simulations of thermal ALD on one face of the film, every 25 °C from 50 to 650 °C, with rate constants from plane-wave DFT: rev-vdW-DF2's structures and vibrations, and each functional's single points. Doses are 10 Pa of the precursor for 2 s and 100 Pa of each co-reactant for 10 s. optB88-vdW is close kin to rev-vdW-DF2, and RPBE has no dispersion, which can give a molecule a false barrier to landing. The model has only the film's own surface and buries free carbon only where a quantity says so, so it can miss the decomposition that ends a real window. It assumes that by-products never return, so that an uphill cycle can run, that a dose of Si or B limits itself, and that just one layer of a compound film can react in a cycle, and mixes freely. It also assumes that H and a co-reactant's own species don't crowd the precursor's, though in DFT's layers they do. Many windows rest on that, so a note gives rev-vdW-DF2's value with shared crowding where it differs. Each cycle has its own list of steps, whose choice can change a carbon-bearing precursor's growth hundreds of times, and decide whether there is any. A full layer can jam, since a step's products need their whole size in it, which can give a false lack of growth. Growth can be very sensitive to those sizes: making one residue 7% smaller cut one cycle's a hundredfold, and giving fragments that differ only in H their own sizes, in place of one, moved some onsets by over 200 K, in several functionals alike. Growth counts as the film's where it's near its composition, the precursor doesn't go on depositing with its residues, and no one foreign solid stays favoured, with over one atom a nm² of its foreign elements on the face, through all the doses (in unlimited growth, the precursor's) of the last cycle, or of most of the last ones where they swing. One usually is after some dose, so a real film may be impure. Growth doesn't count as self-limited where a longer dose of the precursor, or of a co-reactant with Al or Zn, was found to raise the deposit steeply, to several layers. All four functionals put every checked deposition from a halide, a carbonyl or RuO4 too far uphill, by about half of its enthalpy's mean size, so a lack of growth, or etching, may be false even where they agree. This model missed our pass mark against published processes (70% of each outcome right, and temperatures within 50 K, better than guessing their median and 75% in order). So did an earlier version, whose cases guided its changes. It ran at its own doses, on flat faces, and is fitted to no case, but wasn't built blind to any. Growth counted, self-limited or not, at any temperature that the paper tried, unless one foreign solid stayed favoured. The figures are rev-vdW-DF2's. Its new cases are too few for a pass. Of 6 processes that grew the metal, it grew it in 3, but all of those are just old cases with one more dose. In 6 that grew an oxide or a nitride, it grew no metal, but nothing else either. For 7 precursors, its temperatures of decomposition were a mean 219 K from the published ones (42% of the absolute temperature; +162 K with its sign), or 120 K (23%; +40 K) if their carbon can become graphite, against 85 K for guessing their median. Many of the published ones are only upper bounds, and one is disputed. On the old cases, which are no test of the changes, it grew the metal in 19 of the 24 that did (RPBE in 4, and rev-vdW-DF2 in 2 if every adsorbate crowds every other), and wrongly in 3 of the 11 that didn't. It was off by 78 K (16%; +58 K) in 18 lowest reported temperatures of growth, against 47 K for guessing, and by 267 K (50%; +255 K) in 8 of decomposition, or 126 K (24%; +37 K) with graphite, against 86 K. Temperatures outside 50 to 650 °C count as those ends, and without graphite 9 of the 15 precursors didn't decompose below 650 °C. Most of the processes that grew the metal burn the ligands of Ru, Rh or Ir, and none confirms the model's growth from a chloride, or of a silicide or an aluminide. The model also missed our pass mark on published processes for Co, Cu, Ni, Pt, W and four nitrides, with no silicide or aluminide among them. They were listed beforehand, but the model was then changed after runs on closely related cycles, and a few weren't calculated. In rev-vdW-DF2 it grew the metal in 13 of 15 that did (7 if every adsorbate crowds every other, and 4 in RPBE), though two of those were only a Cu precursor's own decomposition. The count stayed at 13 until more of nitrogen's steps were added, which made it 14, but that came after these results had been seen, so the gain is no test. It grew the metal in just 2 of 12 more that had been set aside as poorer tests. It grew a conducting nitride in 2 of 10 that did, and only from 450 °C. Of 28 that gave an oxide, another nitride or nothing, it wrongly grew the conductor in 11 (4 with that crowding), and nothing in 14. With O₂ or O₃ as the only co-reactant, all 12 processes of Co, Cu, Ni and W really gave oxides, but it gave the metal in 7. It was off by a mean 122 K (23% of the absolute temperature; +89 K with its sign) in 11 lowest reported temperatures of growth, most of all on the nitrides, against 79 K for guessing their median. In 11 temperatures of decomposition, many only bounds and none on Cu or Ni, it was off by 264 K (51%; +264 K), or 135 K (26%; +84 K) with graphite, against 66 K. Those figures count as 650 °C the 2 that didn't grow below that, and the 7 that didn't decompose (1 with graphite)."], "members": [{"member": "Ni(CH2CHCH2)2", "note": "No temperature can be given in RPBE. With shared crowding, 473 K. The precursor's carbon has no sink in the model's main runs, so any that stays shuts the face, and limits the growth by assumption. A lack of deposition by the precursor alone, or a window's upper end, is therefore no sign that it's stable. In the other limit, if its carbon can also become graphite with no barrier, which may be too easy, the precursor alone first goes on depositing at 150 °C in rev-vdW-DF2. Only bare C atoms and chains become graphite, so any other fragments can jam the face, and delay that by over 100 K.", "rev-vdW-DF2": 498.0, "r²SCAN+rVV10": 573.0, "optB88-vdW": 473.0}, {"member": "Ni(CH2CHCH2)Cp", "note": "No temperature can be given in RPBE. With shared crowding, 798 K. The precursor's carbon has no sink in the model's main runs, so any that stays shuts the face, and limits the growth by assumption. A lack of deposition by the precursor alone, or a window's upper end, is therefore no sign that it's stable. In the other limit, if its carbon can also become graphite with no barrier, which may be too easy, the precursor alone first goes on depositing at 300 °C in rev-vdW-DF2. Only bare C atoms and chains become graphite, so any other fragments can jam the face, and delay that by over 100 K.", "rev-vdW-DF2": 823.0, "r²SCAN+rVV10": 873.0, "optB88-vdW": 798.0}, {"member": "Ni(CO)4", "note": "Perhaps lower in RPBE. With no Hubbard U, rev-vdW-DF2 forms NiO from its elements with a static energy of -1.50 eV, 40% less in size than r²SCAN+rVV10's -2.51, so it may miss an oxide. The precursor's carbon has no sink in the model's main runs, so any that stays shuts the face, and limits the growth by assumption. A lack of deposition by the precursor alone, or a window's upper end, is therefore no sign that it's stable. In the other limit, if its carbon can also become graphite with no barrier, which may be too easy, the precursor alone first goes on depositing at 75 °C in rev-vdW-DF2. Only bare C atoms and chains become graphite, so any other fragments can jam the face, and delay that by over 100 K.", "rev-vdW-DF2": 348.0, "r²SCAN+rVV10": 348.0, "optB88-vdW": 348.0, "RPBE": 323.0}, {"member": "Ni(EtCp)2", "note": "No temperature can be given in rev-vdW-DF2, r²SCAN+rVV10, optB88-vdW and RPBE. The precursor's carbon has no sink in the model's main runs, so any that stays shuts the face, and limits the growth by assumption. A lack of deposition by the precursor alone, or a window's upper end, is therefore no sign that it's stable. In the other limit, if its carbon can also become graphite with no barrier, which may be too easy, the precursor alone first goes on depositing at 350 °C in rev-vdW-DF2. Only bare C atoms and chains become graphite, so any other fragments can jam the face, and delay that by over 100 K."}, {"member": "Ni(Me-amd)2", "note": "No temperature can be given in rev-vdW-DF2, r²SCAN+rVV10, optB88-vdW and RPBE. The precursor's carbon has no sink in the model's main runs, so any that stays shuts the face, and limits the growth by assumption. A lack of deposition by the precursor alone, or a window's upper end, is therefore no sign that it's stable. In the other limit, if its carbon can also become graphite with no barrier, which may be too easy, the precursor alone first goes on depositing at 300 °C in rev-vdW-DF2. Only bare C atoms and chains become graphite, so any other fragments can jam the face, and delay that by over 100 K."}, {"member": "Ni(acac)2", "note": "No temperature can be given in rev-vdW-DF2, r²SCAN+rVV10, optB88-vdW and RPBE. With no Hubbard U, rev-vdW-DF2 forms NiO from its elements with a static energy of -1.50 eV, 40% less in size than r²SCAN+rVV10's -2.51, so it may miss an oxide. The precursor's carbon has no sink in the model's main runs, so any that stays shuts the face, and limits the growth by assumption. A lack of deposition by the precursor alone, or a window's upper end, is therefore no sign that it's stable. In the other limit, if its carbon can also become graphite with no barrier, which may be too easy, the precursor alone first goes on depositing at 225 °C in rev-vdW-DF2. Only bare C atoms and chains become graphite, so any other fragments can jam the face, and delay that by over 100 K."}, {"member": "Ni(dmap)2", "note": "No temperature can be given in r²SCAN+rVV10 and RPBE. With shared crowding, 473 K. With no Hubbard U, rev-vdW-DF2 forms NiO from its elements with a static energy of -1.50 eV, 40% less in size than r²SCAN+rVV10's -2.51, so it may miss an oxide. The precursor's carbon has no sink in the model's main runs, so any that stays shuts the face, and limits the growth by assumption. A lack of deposition by the precursor alone, or a window's upper end, is therefore no sign that it's stable. In the other limit, if its carbon can also become graphite with no barrier, which may be too easy, the precursor alone first goes on depositing at 150 °C in rev-vdW-DF2. Only bare C atoms and chains become graphite, so any other fragments can jam the face, and delay that by over 100 K.", "rev-vdW-DF2": 448.0, "optB88-vdW": 448.0}, {"member": "Ni(iPr-dad)2", "note": "No temperature can be given in rev-vdW-DF2, r²SCAN+rVV10, optB88-vdW and RPBE. The precursor's carbon has no sink in the model's main runs, so any that stays shuts the face, and limits the growth by assumption. A lack of deposition by the precursor alone, or a window's upper end, is therefore no sign that it's stable. In the other limit, if its carbon can also become graphite with no barrier, which may be too easy, the precursor alone first goes on depositing at 200 °C in rev-vdW-DF2. Only bare C atoms and chains become graphite, so any other fragments can jam the face, and delay that by over 100 K. Near or below the simulated amounts of N*, DFT's layers rebuild the face or react, so their saturation is unsure, and a real face may go on reacting."}, {"member": "Ni(tmeda)Cl2", "note": "No temperature can be given in r²SCAN+rVV10. With shared crowding, 798 K. The precursor's carbon has no sink in the model's main runs, so any that stays shuts the face, and limits the growth by assumption. A lack of deposition by the precursor alone, or a window's upper end, is therefore no sign that it's stable. In the other limit, if its carbon can also become graphite with no barrier, which may be too easy, the precursor alone first goes on depositing at 500 °C in rev-vdW-DF2. Only bare C atoms and chains become graphite, so any other fragments can jam the face, and delay that by over 100 K. Each functional takes free Ni(tmeda)Cl2 at its own lowest spin, with 0 unpaired electrons in rev-vdW-DF2, but 2 in r²SCAN+rVV10 and 2 in RPBE. On the face they all began from rev-vdW-DF2's spin, so one that favours another may bind it too weakly, by up to several tenths of an eV.", "rev-vdW-DF2": 773.0, "optB88-vdW": 823.0, "RPBE": 623.0}, {"member": "NiCl2", "note": "For this halide the functionals may err downhill. rev-vdW-DF2's enthalpy of NiCl2(g) → Ni(s) + Cl2(g) at 25 °C is 0.29 eV, 63% under CCSD(T)'s 0.78 (which uses the metal's measured sublimation), and optB88-vdW's is near it. So their growth, above all by the precursor alone, may be false or begin too cold. In rev-vdW-DF2 NiCl2's dose is over 10,000 times its vapour pressure at 50 to 275 °C, so it would probably just condense there. The model doesn't let it, so any growth there may be false.", "rev-vdW-DF2": 598.0, "r²SCAN+rVV10": 923.0, "optB88-vdW": 623.0, "RPBE": 923.0}, {"member": "NiCp(NO)", "note": "With shared crowding, 823 K. With no Hubbard U, rev-vdW-DF2 forms NiO from its elements with a static energy of -1.50 eV, 40% less in size than r²SCAN+rVV10's -2.51, so it may miss an oxide. The precursor's carbon has no sink in the model's main runs, so any that stays shuts the face, and limits the growth by assumption. A lack of deposition by the precursor alone, or a window's upper end, is therefore no sign that it's stable. In the other limit, if its carbon can also become graphite with no barrier, which may be too easy, the precursor alone first goes on depositing at 300 °C in rev-vdW-DF2. Only bare C atoms and chains become graphite, so any other fragments can jam the face, and delay that by over 100 K.", "rev-vdW-DF2": 798.0, "r²SCAN+rVV10": 773.0, "optB88-vdW": 798.0, "RPBE": 673.0}, {"member": "NiCp2", "note": "No temperature can be given in rev-vdW-DF2, r²SCAN+rVV10, optB88-vdW and RPBE. The precursor's carbon has no sink in the model's main runs, so any that stays shuts the face, and limits the growth by assumption. A lack of deposition by the precursor alone, or a window's upper end, is therefore no sign that it's stable. In the other limit, if its carbon can also become graphite with no barrier, which may be too easy, the precursor alone first goes on depositing at 275 °C in rev-vdW-DF2. Only bare C atoms and chains become graphite, so any other fragments can jam the face, and delay that by over 100 K."}], "agreement": {"margin": 25.0, "all methods but RPBE": {"on_each_member's_sign": {"agree": 7, "disagree": 0}, "on_each_pair's_order": {"agree": 15, "disagree": 2, "too_close_to_tell": 4}}, "all methods": {"on_each_member's_sign": {"agree": 7, "disagree": 0}, "on_each_pair's_order": {"agree": 14, "disagree": 3, "too_close_to_tell": 4}}, "optB88-vdW against rev-vdW-DF2": {"on_each_member's_sign": {"agree": 7, "disagree": 0}, "on_each_pair's_order": {"agree": 17, "disagree": 0, "too_close_to_tell": 4}, "mean_difference": 3.57, "mean_absolute_difference_as_percent_of_the_mean_size": 2.9, "mean_absolute_difference_in_changes_between_members_as_percent_of_their_mean_size": 13.5}, "r²SCAN+rVV10 against rev-vdW-DF2": {"on_each_member's_sign": {"agree": 5, "disagree": 0}, "on_each_pair's_order": {"agree": 7, "disagree": 2, "too_close_to_tell": 1}, "mean_difference": 85.0, "mean_absolute_difference_as_percent_of_the_mean_size": 15.5, "mean_absolute_difference_in_changes_between_members_as_percent_of_their_mean_size": 62.0}, "RPBE against rev-vdW-DF2": {"on_each_member's_sign": {"agree": 4, "disagree": 0}, "on_each_pair's_order": {"agree": 3, "disagree": 2, "too_close_to_tell": 1}, "mean_difference": 6.25, "mean_absolute_difference_as_percent_of_the_mean_size": 24.8, "mean_absolute_difference_in_changes_between_members_as_percent_of_their_mean_size": 100.0}}}, {"quantity": "the lowest temperature at which one dose of the precursor by itself leaves a C atom a nm² in broken ligands, in K", "methods_and_checks": ["Our own mean-field simulations of thermal ALD on one face of the film, every 25 °C from 50 to 650 °C, with rate constants from plane-wave DFT: rev-vdW-DF2's structures and vibrations, and each functional's single points. Doses are 10 Pa of the precursor for 2 s and 100 Pa of each co-reactant for 10 s. optB88-vdW is close kin to rev-vdW-DF2, and RPBE has no dispersion, which can give a molecule a false barrier to landing. The model has only the film's own surface and buries free carbon only where a quantity says so, so it can miss the decomposition that ends a real window. It assumes that by-products never return, so that an uphill cycle can run, that a dose of Si or B limits itself, and that just one layer of a compound film can react in a cycle, and mixes freely. It also assumes that H and a co-reactant's own species don't crowd the precursor's, though in DFT's layers they do. Many windows rest on that, so a note gives rev-vdW-DF2's value with shared crowding where it differs. Each cycle has its own list of steps, whose choice can change a carbon-bearing precursor's growth hundreds of times, and decide whether there is any. A full layer can jam, since a step's products need their whole size in it, which can give a false lack of growth. Growth can be very sensitive to those sizes: making one residue 7% smaller cut one cycle's a hundredfold, and giving fragments that differ only in H their own sizes, in place of one, moved some onsets by over 200 K, in several functionals alike. Growth counts as the film's where it's near its composition, the precursor doesn't go on depositing with its residues, and no one foreign solid stays favoured, with over one atom a nm² of its foreign elements on the face, through all the doses (in unlimited growth, the precursor's) of the last cycle, or of most of the last ones where they swing. One usually is after some dose, so a real film may be impure. Growth doesn't count as self-limited where a longer dose of the precursor, or of a co-reactant with Al or Zn, was found to raise the deposit steeply, to several layers. All four functionals put every checked deposition from a halide, a carbonyl or RuO4 too far uphill, by about half of its enthalpy's mean size, so a lack of growth, or etching, may be false even where they agree. This model missed our pass mark against published processes (70% of each outcome right, and temperatures within 50 K, better than guessing their median and 75% in order). So did an earlier version, whose cases guided its changes. It ran at its own doses, on flat faces, and is fitted to no case, but wasn't built blind to any. Growth counted, self-limited or not, at any temperature that the paper tried, unless one foreign solid stayed favoured. The figures are rev-vdW-DF2's. Its new cases are too few for a pass. Of 6 processes that grew the metal, it grew it in 3, but all of those are just old cases with one more dose. In 6 that grew an oxide or a nitride, it grew no metal, but nothing else either. For 7 precursors, its temperatures of decomposition were a mean 219 K from the published ones (42% of the absolute temperature; +162 K with its sign), or 120 K (23%; +40 K) if their carbon can become graphite, against 85 K for guessing their median. Many of the published ones are only upper bounds, and one is disputed. On the old cases, which are no test of the changes, it grew the metal in 19 of the 24 that did (RPBE in 4, and rev-vdW-DF2 in 2 if every adsorbate crowds every other), and wrongly in 3 of the 11 that didn't. It was off by 78 K (16%; +58 K) in 18 lowest reported temperatures of growth, against 47 K for guessing, and by 267 K (50%; +255 K) in 8 of decomposition, or 126 K (24%; +37 K) with graphite, against 86 K. Temperatures outside 50 to 650 °C count as those ends, and without graphite 9 of the 15 precursors didn't decompose below 650 °C. Most of the processes that grew the metal burn the ligands of Ru, Rh or Ir, and none confirms the model's growth from a chloride, or of a silicide or an aluminide. The model also missed our pass mark on published processes for Co, Cu, Ni, Pt, W and four nitrides, with no silicide or aluminide among them. They were listed beforehand, but the model was then changed after runs on closely related cycles, and a few weren't calculated. In rev-vdW-DF2 it grew the metal in 13 of 15 that did (7 if every adsorbate crowds every other, and 4 in RPBE), though two of those were only a Cu precursor's own decomposition. The count stayed at 13 until more of nitrogen's steps were added, which made it 14, but that came after these results had been seen, so the gain is no test. It grew the metal in just 2 of 12 more that had been set aside as poorer tests. It grew a conducting nitride in 2 of 10 that did, and only from 450 °C. Of 28 that gave an oxide, another nitride or nothing, it wrongly grew the conductor in 11 (4 with that crowding), and nothing in 14. With O₂ or O₃ as the only co-reactant, all 12 processes of Co, Cu, Ni and W really gave oxides, but it gave the metal in 7. It was off by a mean 122 K (23% of the absolute temperature; +89 K with its sign) in 11 lowest reported temperatures of growth, most of all on the nitrides, against 79 K for guessing their median. In 11 temperatures of decomposition, many only bounds and none on Cu or Ni, it was off by 264 K (51%; +264 K), or 135 K (26%; +84 K) with graphite, against 66 K. Those figures count as 650 °C the 2 that didn't grow below that, and the 7 that didn't decompose (1 with graphite)."], "members": [{"member": "Ni(CH2CHCH2)2", "note": "Perhaps lower in rev-vdW-DF2, r²SCAN+rVV10 and optB88-vdW. The precursor's carbon has no sink in the model's main runs, so any that stays shuts the face, and limits the growth by assumption. A lack of deposition by the precursor alone, or a window's upper end, is therefore no sign that it's stable. In the other limit, if its carbon can also become graphite with no barrier, which may be too easy, the precursor alone first goes on depositing at 150 °C in rev-vdW-DF2. Only bare C atoms and chains become graphite, so any other fragments can jam the face, and delay that by over 100 K.", "rev-vdW-DF2": 323.0, "r²SCAN+rVV10": 323.0, "optB88-vdW": 323.0, "RPBE": 923.0}, {"member": "Ni(CH2CHCH2)Cp", "note": "None up to 923 K in RPBE. Perhaps lower in rev-vdW-DF2, r²SCAN+rVV10 and optB88-vdW. The precursor's carbon has no sink in the model's main runs, so any that stays shuts the face, and limits the growth by assumption. A lack of deposition by the precursor alone, or a window's upper end, is therefore no sign that it's stable. In the other limit, if its carbon can also become graphite with no barrier, which may be too easy, the precursor alone first goes on depositing at 300 °C in rev-vdW-DF2. Only bare C atoms and chains become graphite, so any other fragments can jam the face, and delay that by over 100 K.", "rev-vdW-DF2": 323.0, "r²SCAN+rVV10": 323.0, "optB88-vdW": 323.0}, {"member": "Ni(CO)4", "note": "None up to 923 K in rev-vdW-DF2, r²SCAN+rVV10, optB88-vdW and RPBE. With no Hubbard U, rev-vdW-DF2 forms NiO from its elements with a static energy of -1.50 eV, 40% less in size than r²SCAN+rVV10's -2.51, so it may miss an oxide. The precursor's carbon has no sink in the model's main runs, so any that stays shuts the face, and limits the growth by assumption. A lack of deposition by the precursor alone, or a window's upper end, is therefore no sign that it's stable. In the other limit, if its carbon can also become graphite with no barrier, which may be too easy, the precursor alone first goes on depositing at 75 °C in rev-vdW-DF2. Only bare C atoms and chains become graphite, so any other fragments can jam the face, and delay that by over 100 K."}, {"member": "Ni(EtCp)2", "note": "None up to 923 K in RPBE. Perhaps lower in rev-vdW-DF2, r²SCAN+rVV10 and optB88-vdW. The precursor's carbon has no sink in the model's main runs, so any that stays shuts the face, and limits the growth by assumption. A lack of deposition by the precursor alone, or a window's upper end, is therefore no sign that it's stable. In the other limit, if its carbon can also become graphite with no barrier, which may be too easy, the precursor alone first goes on depositing at 350 °C in rev-vdW-DF2. Only bare C atoms and chains become graphite, so any other fragments can jam the face, and delay that by over 100 K.", "rev-vdW-DF2": 323.0, "r²SCAN+rVV10": 323.0, "optB88-vdW": 323.0}, {"member": "Ni(Me-amd)2", "note": "None up to 923 K in RPBE. Perhaps lower in rev-vdW-DF2, r²SCAN+rVV10 and optB88-vdW. The precursor's carbon has no sink in the model's main runs, so any that stays shuts the face, and limits the growth by assumption. A lack of deposition by the precursor alone, or a window's upper end, is therefore no sign that it's stable. In the other limit, if its carbon can also become graphite with no barrier, which may be too easy, the precursor alone first goes on depositing at 300 °C in rev-vdW-DF2. Only bare C atoms and chains become graphite, so any other fragments can jam the face, and delay that by over 100 K.", "rev-vdW-DF2": 323.0, "r²SCAN+rVV10": 323.0, "optB88-vdW": 323.0}, {"member": "Ni(acac)2", "note": "None up to 923 K in RPBE. Perhaps lower in rev-vdW-DF2, r²SCAN+rVV10 and optB88-vdW. With no Hubbard U, rev-vdW-DF2 forms NiO from its elements with a static energy of -1.50 eV, 40% less in size than r²SCAN+rVV10's -2.51, so it may miss an oxide. The precursor's carbon has no sink in the model's main runs, so any that stays shuts the face, and limits the growth by assumption. A lack of deposition by the precursor alone, or a window's upper end, is therefore no sign that it's stable. In the other limit, if its carbon can also become graphite with no barrier, which may be too easy, the precursor alone first goes on depositing at 225 °C in rev-vdW-DF2. Only bare C atoms and chains become graphite, so any other fragments can jam the face, and delay that by over 100 K.", "rev-vdW-DF2": 323.0, "r²SCAN+rVV10": 323.0, "optB88-vdW": 323.0}, {"member": "Ni(dmap)2", "note": "None up to 923 K in RPBE. Perhaps lower in rev-vdW-DF2, r²SCAN+rVV10 and optB88-vdW. With no Hubbard U, rev-vdW-DF2 forms NiO from its elements with a static energy of -1.50 eV, 40% less in size than r²SCAN+rVV10's -2.51, so it may miss an oxide. The precursor's carbon has no sink in the model's main runs, so any that stays shuts the face, and limits the growth by assumption. A lack of deposition by the precursor alone, or a window's upper end, is therefore no sign that it's stable. In the other limit, if its carbon can also become graphite with no barrier, which may be too easy, the precursor alone first goes on depositing at 150 °C in rev-vdW-DF2. Only bare C atoms and chains become graphite, so any other fragments can jam the face, and delay that by over 100 K.", "rev-vdW-DF2": 323.0, "r²SCAN+rVV10": 323.0, "optB88-vdW": 323.0}, {"member": "Ni(iPr-dad)2", "note": "None up to 923 K in RPBE. Perhaps lower in rev-vdW-DF2, r²SCAN+rVV10 and optB88-vdW. The precursor's carbon has no sink in the model's main runs, so any that stays shuts the face, and limits the growth by assumption. A lack of deposition by the precursor alone, or a window's upper end, is therefore no sign that it's stable. In the other limit, if its carbon can also become graphite with no barrier, which may be too easy, the precursor alone first goes on depositing at 200 °C in rev-vdW-DF2. Only bare C atoms and chains become graphite, so any other fragments can jam the face, and delay that by over 100 K. Near or below the simulated amounts of N*, DFT's layers rebuild the face or react, so their saturation is unsure, and a real face may go on reacting.", "rev-vdW-DF2": 323.0, "r²SCAN+rVV10": 323.0, "optB88-vdW": 323.0}, {"member": "Ni(tmeda)Cl2", "note": "With shared crowding, 723 K. The precursor's carbon has no sink in the model's main runs, so any that stays shuts the face, and limits the growth by assumption. A lack of deposition by the precursor alone, or a window's upper end, is therefore no sign that it's stable. In the other limit, if its carbon can also become graphite with no barrier, which may be too easy, the precursor alone first goes on depositing at 500 °C in rev-vdW-DF2. Only bare C atoms and chains become graphite, so any other fragments can jam the face, and delay that by over 100 K. Each functional takes free Ni(tmeda)Cl2 at its own lowest spin, with 0 unpaired electrons in rev-vdW-DF2, but 2 in r²SCAN+rVV10 and 2 in RPBE. On the face they all began from rev-vdW-DF2's spin, so one that favours another may bind it too weakly, by up to several tenths of an eV.", "rev-vdW-DF2": 698.0, "r²SCAN+rVV10": 773.0, "optB88-vdW": 748.0, "RPBE": 423.0}, {"member": "NiCp(NO)", "note": "Perhaps lower in rev-vdW-DF2, r²SCAN+rVV10 and optB88-vdW. With no Hubbard U, rev-vdW-DF2 forms NiO from its elements with a static energy of -1.50 eV, 40% less in size than r²SCAN+rVV10's -2.51, so it may miss an oxide. The precursor's carbon has no sink in the model's main runs, so any that stays shuts the face, and limits the growth by assumption. A lack of deposition by the precursor alone, or a window's upper end, is therefore no sign that it's stable. In the other limit, if its carbon can also become graphite with no barrier, which may be too easy, the precursor alone first goes on depositing at 300 °C in rev-vdW-DF2. Only bare C atoms and chains become graphite, so any other fragments can jam the face, and delay that by over 100 K.", "rev-vdW-DF2": 323.0, "r²SCAN+rVV10": 323.0, "optB88-vdW": 323.0, "RPBE": 448.0}, {"member": "NiCp2", "note": "None up to 923 K in RPBE. Perhaps lower in rev-vdW-DF2, r²SCAN+rVV10 and optB88-vdW. With shared crowding, 348 K. The precursor's carbon has no sink in the model's main runs, so any that stays shuts the face, and limits the growth by assumption. A lack of deposition by the precursor alone, or a window's upper end, is therefore no sign that it's stable. In the other limit, if its carbon can also become graphite with no barrier, which may be too easy, the precursor alone first goes on depositing at 275 °C in rev-vdW-DF2. Only bare C atoms and chains become graphite, so any other fragments can jam the face, and delay that by over 100 K.", "rev-vdW-DF2": 323.0, "r²SCAN+rVV10": 323.0, "optB88-vdW": 323.0}], "agreement": {"margin": 25.0, "all methods but RPBE": {"on_each_member's_sign": {"agree": 10, "disagree": 0}, "on_each_pair's_order": {"agree": 9, "disagree": 0, "too_close_to_tell": 36}}, "all methods": {"on_each_member's_sign": {"agree": 10, "disagree": 0}, "on_each_pair's_order": {"agree": 7, "disagree": 1, "too_close_to_tell": 37}}, "r²SCAN+rVV10 against rev-vdW-DF2": {"on_each_member's_sign": {"agree": 10, "disagree": 0}, "on_each_pair's_order": {"agree": 9, "disagree": 0, "too_close_to_tell": 36}, "mean_difference": 7.5, "mean_absolute_difference_as_percent_of_the_mean_size": 2.1, "mean_absolute_difference_in_changes_between_members_as_percent_of_their_mean_size": 20.0}, "optB88-vdW against rev-vdW-DF2": {"on_each_member's_sign": {"agree": 10, "disagree": 0}, "on_each_pair's_order": {"agree": 9, "disagree": 0, "too_close_to_tell": 36}, "mean_difference": 5.0, "mean_absolute_difference_as_percent_of_the_mean_size": 1.4, "mean_absolute_difference_in_changes_between_members_as_percent_of_their_mean_size": 13.3}, "RPBE against rev-vdW-DF2": {"on_each_member's_sign": {"agree": 3, "disagree": 0}, "on_each_pair's_order": {"agree": 0, "disagree": 1, "too_close_to_tell": 2}, "mean_difference": 150.0, "mean_absolute_difference_as_percent_of_the_mean_size": 74.4, "mean_absolute_difference_in_changes_between_members_as_percent_of_their_mean_size": 233.3}}}, {"quantity": "the lowest temperature at which the precursor by itself goes on depositing if its carbon can also become graphite with no barrier, in K", "methods_and_checks": ["Our own mean-field simulations of thermal ALD on one face of the film, every 25 °C from 50 to 650 °C, with rate constants from plane-wave DFT: rev-vdW-DF2's structures and vibrations, and each functional's single points. Doses are 10 Pa of the precursor for 2 s and 100 Pa of each co-reactant for 10 s. optB88-vdW is close kin to rev-vdW-DF2, and RPBE has no dispersion, which can give a molecule a false barrier to landing. The model has only the film's own surface and buries free carbon only where a quantity says so, so it can miss the decomposition that ends a real window. It assumes that by-products never return, so that an uphill cycle can run, that a dose of Si or B limits itself, and that just one layer of a compound film can react in a cycle, and mixes freely. It also assumes that H and a co-reactant's own species don't crowd the precursor's, though in DFT's layers they do. Many windows rest on that, so a note gives rev-vdW-DF2's value with shared crowding where it differs. Each cycle has its own list of steps, whose choice can change a carbon-bearing precursor's growth hundreds of times, and decide whether there is any. A full layer can jam, since a step's products need their whole size in it, which can give a false lack of growth. Growth can be very sensitive to those sizes: making one residue 7% smaller cut one cycle's a hundredfold, and giving fragments that differ only in H their own sizes, in place of one, moved some onsets by over 200 K, in several functionals alike. Growth counts as the film's where it's near its composition, the precursor doesn't go on depositing with its residues, and no one foreign solid stays favoured, with over one atom a nm² of its foreign elements on the face, through all the doses (in unlimited growth, the precursor's) of the last cycle, or of most of the last ones where they swing. One usually is after some dose, so a real film may be impure. Growth doesn't count as self-limited where a longer dose of the precursor, or of a co-reactant with Al or Zn, was found to raise the deposit steeply, to several layers. All four functionals put every checked deposition from a halide, a carbonyl or RuO4 too far uphill, by about half of its enthalpy's mean size, so a lack of growth, or etching, may be false even where they agree. This model missed our pass mark against published processes (70% of each outcome right, and temperatures within 50 K, better than guessing their median and 75% in order). So did an earlier version, whose cases guided its changes. It ran at its own doses, on flat faces, and is fitted to no case, but wasn't built blind to any. Growth counted, self-limited or not, at any temperature that the paper tried, unless one foreign solid stayed favoured. The figures are rev-vdW-DF2's. Its new cases are too few for a pass. Of 6 processes that grew the metal, it grew it in 3, but all of those are just old cases with one more dose. In 6 that grew an oxide or a nitride, it grew no metal, but nothing else either. For 7 precursors, its temperatures of decomposition were a mean 219 K from the published ones (42% of the absolute temperature; +162 K with its sign), or 120 K (23%; +40 K) if their carbon can become graphite, against 85 K for guessing their median. Many of the published ones are only upper bounds, and one is disputed. On the old cases, which are no test of the changes, it grew the metal in 19 of the 24 that did (RPBE in 4, and rev-vdW-DF2 in 2 if every adsorbate crowds every other), and wrongly in 3 of the 11 that didn't. It was off by 78 K (16%; +58 K) in 18 lowest reported temperatures of growth, against 47 K for guessing, and by 267 K (50%; +255 K) in 8 of decomposition, or 126 K (24%; +37 K) with graphite, against 86 K. Temperatures outside 50 to 650 °C count as those ends, and without graphite 9 of the 15 precursors didn't decompose below 650 °C. Most of the processes that grew the metal burn the ligands of Ru, Rh or Ir, and none confirms the model's growth from a chloride, or of a silicide or an aluminide. The model also missed our pass mark on published processes for Co, Cu, Ni, Pt, W and four nitrides, with no silicide or aluminide among them. They were listed beforehand, but the model was then changed after runs on closely related cycles, and a few weren't calculated. In rev-vdW-DF2 it grew the metal in 13 of 15 that did (7 if every adsorbate crowds every other, and 4 in RPBE), though two of those were only a Cu precursor's own decomposition. The count stayed at 13 until more of nitrogen's steps were added, which made it 14, but that came after these results had been seen, so the gain is no test. It grew the metal in just 2 of 12 more that had been set aside as poorer tests. It grew a conducting nitride in 2 of 10 that did, and only from 450 °C. Of 28 that gave an oxide, another nitride or nothing, it wrongly grew the conductor in 11 (4 with that crowding), and nothing in 14. With O₂ or O₃ as the only co-reactant, all 12 processes of Co, Cu, Ni and W really gave oxides, but it gave the metal in 7. It was off by a mean 122 K (23% of the absolute temperature; +89 K with its sign) in 11 lowest reported temperatures of growth, most of all on the nitrides, against 79 K for guessing their median. In 11 temperatures of decomposition, many only bounds and none on Cu or Ni, it was off by 264 K (51%; +264 K), or 135 K (26%; +84 K) with graphite, against 66 K. Those figures count as 650 °C the 2 that didn't grow below that, and the 7 that didn't decompose (1 with graphite)."], "members": [{"member": "Ni(CH2CHCH2)2", "note": "With shared crowding, 448 K. The precursor's carbon has no sink in the model's main runs, so any that stays shuts the face, and limits the growth by assumption. A lack of deposition by the precursor alone, or a window's upper end, is therefore no sign that it's stable. In the other limit, if its carbon can also become graphite with no barrier, which may be too easy, the precursor alone first goes on depositing at 150 °C in rev-vdW-DF2. Only bare C atoms and chains become graphite, so any other fragments can jam the face, and delay that by over 100 K.", "rev-vdW-DF2": 423.0, "r²SCAN+rVV10": 423.0, "optB88-vdW": 423.0, "RPBE": 848.0}, {"member": "Ni(CH2CHCH2)Cp", "note": "No temperature can be given in RPBE. With shared crowding, 598 K. The precursor's carbon has no sink in the model's main runs, so any that stays shuts the face, and limits the growth by assumption. A lack of deposition by the precursor alone, or a window's upper end, is therefore no sign that it's stable. In the other limit, if its carbon can also become graphite with no barrier, which may be too easy, the precursor alone first goes on depositing at 300 °C in rev-vdW-DF2. Only bare C atoms and chains become graphite, so any other fragments can jam the face, and delay that by over 100 K.", "rev-vdW-DF2": 573.0, "r²SCAN+rVV10": 523.0, "optB88-vdW": 573.0}, {"member": "Ni(CO)4", "note": "Perhaps lower in RPBE. With no Hubbard U, rev-vdW-DF2 forms NiO from its elements with a static energy of -1.50 eV, 40% less in size than r²SCAN+rVV10's -2.51, so it may miss an oxide. The precursor's carbon has no sink in the model's main runs, so any that stays shuts the face, and limits the growth by assumption. A lack of deposition by the precursor alone, or a window's upper end, is therefore no sign that it's stable. In the other limit, if its carbon can also become graphite with no barrier, which may be too easy, the precursor alone first goes on depositing at 75 °C in rev-vdW-DF2. Only bare C atoms and chains become graphite, so any other fragments can jam the face, and delay that by over 100 K.", "rev-vdW-DF2": 348.0, "r²SCAN+rVV10": 348.0, "optB88-vdW": 348.0, "RPBE": 323.0}, {"member": "Ni(EtCp)2", "note": "No temperature can be given in RPBE. The precursor's carbon has no sink in the model's main runs, so any that stays shuts the face, and limits the growth by assumption. A lack of deposition by the precursor alone, or a window's upper end, is therefore no sign that it's stable. In the other limit, if its carbon can also become graphite with no barrier, which may be too easy, the precursor alone first goes on depositing at 350 °C in rev-vdW-DF2. Only bare C atoms and chains become graphite, so any other fragments can jam the face, and delay that by over 100 K.", "rev-vdW-DF2": 623.0, "r²SCAN+rVV10": 598.0, "optB88-vdW": 623.0}, {"member": "Ni(Me-amd)2", "note": "No temperature can be given in RPBE. The precursor's carbon has no sink in the model's main runs, so any that stays shuts the face, and limits the growth by assumption. A lack of deposition by the precursor alone, or a window's upper end, is therefore no sign that it's stable. In the other limit, if its carbon can also become graphite with no barrier, which may be too easy, the precursor alone first goes on depositing at 300 °C in rev-vdW-DF2. Only bare C atoms and chains become graphite, so any other fragments can jam the face, and delay that by over 100 K.", "rev-vdW-DF2": 573.0, "r²SCAN+rVV10": 573.0, "optB88-vdW": 573.0}, {"member": "Ni(acac)2", "note": "No temperature can be given in RPBE. With no Hubbard U, rev-vdW-DF2 forms NiO from its elements with a static energy of -1.50 eV, 40% less in size than r²SCAN+rVV10's -2.51, so it may miss an oxide. The precursor's carbon has no sink in the model's main runs, so any that stays shuts the face, and limits the growth by assumption. A lack of deposition by the precursor alone, or a window's upper end, is therefore no sign that it's stable. In the other limit, if its carbon can also become graphite with no barrier, which may be too easy, the precursor alone first goes on depositing at 225 °C in rev-vdW-DF2. Only bare C atoms and chains become graphite, so any other fragments can jam the face, and delay that by over 100 K.", "rev-vdW-DF2": 498.0, "r²SCAN+rVV10": 473.0, "optB88-vdW": 473.0}, {"member": "Ni(dmap)2", "note": "No temperature can be given in RPBE. With shared crowding, 448 K. With no Hubbard U, rev-vdW-DF2 forms NiO from its elements with a static energy of -1.50 eV, 40% less in size than r²SCAN+rVV10's -2.51, so it may miss an oxide. The precursor's carbon has no sink in the model's main runs, so any that stays shuts the face, and limits the growth by assumption. A lack of deposition by the precursor alone, or a window's upper end, is therefore no sign that it's stable. In the other limit, if its carbon can also become graphite with no barrier, which may be too easy, the precursor alone first goes on depositing at 150 °C in rev-vdW-DF2. Only bare C atoms and chains become graphite, so any other fragments can jam the face, and delay that by over 100 K.", "rev-vdW-DF2": 423.0, "r²SCAN+rVV10": 448.0, "optB88-vdW": 423.0}, {"member": "Ni(iPr-dad)2", "note": "No temperature can be given in RPBE. With shared crowding, 498 K. The precursor's carbon has no sink in the model's main runs, so any that stays shuts the face, and limits the growth by assumption. A lack of deposition by the precursor alone, or a window's upper end, is therefore no sign that it's stable. In the other limit, if its carbon can also become graphite with no barrier, which may be too easy, the precursor alone first goes on depositing at 200 °C in rev-vdW-DF2. Only bare C atoms and chains become graphite, so any other fragments can jam the face, and delay that by over 100 K. Near or below the simulated amounts of N*, DFT's layers rebuild the face or react, so their saturation is unsure, and a real face may go on reacting.", "rev-vdW-DF2": 473.0, "r²SCAN+rVV10": 498.0, "optB88-vdW": 498.0}, {"member": "Ni(tmeda)Cl2", "note": "With shared crowding, 798 K. The precursor's carbon has no sink in the model's main runs, so any that stays shuts the face, and limits the growth by assumption. A lack of deposition by the precursor alone, or a window's upper end, is therefore no sign that it's stable. In the other limit, if its carbon can also become graphite with no barrier, which may be too easy, the precursor alone first goes on depositing at 500 °C in rev-vdW-DF2. Only bare C atoms and chains become graphite, so any other fragments can jam the face, and delay that by over 100 K. Each functional takes free Ni(tmeda)Cl2 at its own lowest spin, with 0 unpaired electrons in rev-vdW-DF2, but 2 in r²SCAN+rVV10 and 2 in RPBE. On the face they all began from rev-vdW-DF2's spin, so one that favours another may bind it too weakly, by up to several tenths of an eV.", "rev-vdW-DF2": 773.0, "r²SCAN+rVV10": 898.0, "optB88-vdW": 773.0, "RPBE": 598.0}, {"member": "NiCp(NO)", "note": "With shared crowding, 598 K. With no Hubbard U, rev-vdW-DF2 forms NiO from its elements with a static energy of -1.50 eV, 40% less in size than r²SCAN+rVV10's -2.51, so it may miss an oxide. The precursor's carbon has no sink in the model's main runs, so any that stays shuts the face, and limits the growth by assumption. A lack of deposition by the precursor alone, or a window's upper end, is therefore no sign that it's stable. In the other limit, if its carbon can also become graphite with no barrier, which may be too easy, the precursor alone first goes on depositing at 300 °C in rev-vdW-DF2. Only bare C atoms and chains become graphite, so any other fragments can jam the face, and delay that by over 100 K.", "rev-vdW-DF2": 573.0, "r²SCAN+rVV10": 548.0, "optB88-vdW": 598.0, "RPBE": 573.0}, {"member": "NiCp2", "note": "No temperature can be given in RPBE. With shared crowding, 573 K. The precursor's carbon has no sink in the model's main runs, so any that stays shuts the face, and limits the growth by assumption. A lack of deposition by the precursor alone, or a window's upper end, is therefore no sign that it's stable. In the other limit, if its carbon can also become graphite with no barrier, which may be too easy, the precursor alone first goes on depositing at 275 °C in rev-vdW-DF2. Only bare C atoms and chains become graphite, so any other fragments can jam the face, and delay that by over 100 K.", "rev-vdW-DF2": 548.0, "r²SCAN+rVV10": 523.0, "optB88-vdW": 548.0}], "agreement": {"margin": 25.0, "all methods but RPBE": {"on_each_member's_sign": {"agree": 11, "disagree": 0}, "on_each_pair's_order": {"agree": 42, "disagree": 0, "too_close_to_tell": 13}}, "all methods": {"on_each_member's_sign": {"agree": 11, "disagree": 0}, "on_each_pair's_order": {"agree": 39, "disagree": 2, "too_close_to_tell": 14}}, "r²SCAN+rVV10 against rev-vdW-DF2": {"on_each_member's_sign": {"agree": 11, "disagree": 0}, "on_each_pair's_order": {"agree": 43, "disagree": 0, "too_close_to_tell": 12}, "mean_difference": 2.27, "mean_absolute_difference_as_percent_of_the_mean_size": 5.6, "mean_absolute_difference_in_changes_between_members_as_percent_of_their_mean_size": 35.6}, "optB88-vdW against rev-vdW-DF2": {"on_each_member's_sign": {"agree": 11, "disagree": 0}, "on_each_pair's_order": {"agree": 46, "disagree": 0, "too_close_to_tell": 9}, "mean_difference": 2.27, "mean_absolute_difference_as_percent_of_the_mean_size": 1.3, "mean_absolute_difference_in_changes_between_members_as_percent_of_their_mean_size": 9.6}, "RPBE against rev-vdW-DF2": {"on_each_member's_sign": {"agree": 4, "disagree": 0}, "on_each_pair's_order": {"agree": 3, "disagree": 2, "too_close_to_tell": 1}, "mean_difference": 56.2, "mean_absolute_difference_as_percent_of_the_mean_size": 29.5, "mean_absolute_difference_in_changes_between_members_as_percent_of_their_mean_size": 128.1}}}, {"quantity": "the width of the film's window of self-limited growth up to 400 °C, in K (25 for each temperature in it)", "methods_and_checks": ["Our own mean-field simulations of thermal ALD on one face of the film, every 25 °C from 50 to 650 °C, with rate constants from plane-wave DFT: rev-vdW-DF2's structures and vibrations, and each functional's single points. Doses are 10 Pa of the precursor for 2 s and 100 Pa of each co-reactant for 10 s. optB88-vdW is close kin to rev-vdW-DF2, and RPBE has no dispersion, which can give a molecule a false barrier to landing. The model has only the film's own surface and buries free carbon only where a quantity says so, so it can miss the decomposition that ends a real window. It assumes that by-products never return, so that an uphill cycle can run, that a dose of Si or B limits itself, and that just one layer of a compound film can react in a cycle, and mixes freely. It also assumes that H and a co-reactant's own species don't crowd the precursor's, though in DFT's layers they do. Many windows rest on that, so a note gives rev-vdW-DF2's value with shared crowding where it differs. Each cycle has its own list of steps, whose choice can change a carbon-bearing precursor's growth hundreds of times, and decide whether there is any. A full layer can jam, since a step's products need their whole size in it, which can give a false lack of growth. Growth can be very sensitive to those sizes: making one residue 7% smaller cut one cycle's a hundredfold, and giving fragments that differ only in H their own sizes, in place of one, moved some onsets by over 200 K, in several functionals alike. Growth counts as the film's where it's near its composition, the precursor doesn't go on depositing with its residues, and no one foreign solid stays favoured, with over one atom a nm² of its foreign elements on the face, through all the doses (in unlimited growth, the precursor's) of the last cycle, or of most of the last ones where they swing. One usually is after some dose, so a real film may be impure. Growth doesn't count as self-limited where a longer dose of the precursor, or of a co-reactant with Al or Zn, was found to raise the deposit steeply, to several layers. All four functionals put every checked deposition from a halide, a carbonyl or RuO4 too far uphill, by about half of its enthalpy's mean size, so a lack of growth, or etching, may be false even where they agree. This model missed our pass mark against published processes (70% of each outcome right, and temperatures within 50 K, better than guessing their median and 75% in order). So did an earlier version, whose cases guided its changes. It ran at its own doses, on flat faces, and is fitted to no case, but wasn't built blind to any. Growth counted, self-limited or not, at any temperature that the paper tried, unless one foreign solid stayed favoured. The figures are rev-vdW-DF2's. Its new cases are too few for a pass. Of 6 processes that grew the metal, it grew it in 3, but all of those are just old cases with one more dose. In 6 that grew an oxide or a nitride, it grew no metal, but nothing else either. For 7 precursors, its temperatures of decomposition were a mean 219 K from the published ones (42% of the absolute temperature; +162 K with its sign), or 120 K (23%; +40 K) if their carbon can become graphite, against 85 K for guessing their median. Many of the published ones are only upper bounds, and one is disputed. On the old cases, which are no test of the changes, it grew the metal in 19 of the 24 that did (RPBE in 4, and rev-vdW-DF2 in 2 if every adsorbate crowds every other), and wrongly in 3 of the 11 that didn't. It was off by 78 K (16%; +58 K) in 18 lowest reported temperatures of growth, against 47 K for guessing, and by 267 K (50%; +255 K) in 8 of decomposition, or 126 K (24%; +37 K) with graphite, against 86 K. Temperatures outside 50 to 650 °C count as those ends, and without graphite 9 of the 15 precursors didn't decompose below 650 °C. Most of the processes that grew the metal burn the ligands of Ru, Rh or Ir, and none confirms the model's growth from a chloride, or of a silicide or an aluminide. The model also missed our pass mark on published processes for Co, Cu, Ni, Pt, W and four nitrides, with no silicide or aluminide among them. They were listed beforehand, but the model was then changed after runs on closely related cycles, and a few weren't calculated. In rev-vdW-DF2 it grew the metal in 13 of 15 that did (7 if every adsorbate crowds every other, and 4 in RPBE), though two of those were only a Cu precursor's own decomposition. The count stayed at 13 until more of nitrogen's steps were added, which made it 14, but that came after these results had been seen, so the gain is no test. It grew the metal in just 2 of 12 more that had been set aside as poorer tests. It grew a conducting nitride in 2 of 10 that did, and only from 450 °C. Of 28 that gave an oxide, another nitride or nothing, it wrongly grew the conductor in 11 (4 with that crowding), and nothing in 14. With O₂ or O₃ as the only co-reactant, all 12 processes of Co, Cu, Ni and W really gave oxides, but it gave the metal in 7. It was off by a mean 122 K (23% of the absolute temperature; +89 K with its sign) in 11 lowest reported temperatures of growth, most of all on the nitrides, against 79 K for guessing their median. In 11 temperatures of decomposition, many only bounds and none on Cu or Ni, it was off by 264 K (51%; +264 K), or 135 K (26%; +84 K) with graphite, against 66 K. Those figures count as 650 °C the 2 that didn't grow below that, and the 7 that didn't decompose (1 with graphite)."], "members": [{"member": "Ni(CH2CHCH2)2", "note": "The precursor's carbon has no sink in the model's main runs, so any that stays shuts the face, and limits the growth by assumption. A lack of deposition by the precursor alone, or a window's upper end, is therefore no sign that it's stable. In the other limit, if its carbon can also become graphite with no barrier, which may be too easy, the precursor alone first goes on depositing at 150 °C in rev-vdW-DF2. Only bare C atoms and chains become graphite, so any other fragments can jam the face, and delay that by over 100 K.", "rev-vdW-DF2": 0.0, "r²SCAN+rVV10": 0.0, "optB88-vdW": 0.0, "RPBE": 0.0}, {"member": "Ni(CH2CHCH2)Cp", "note": "The precursor's carbon has no sink in the model's main runs, so any that stays shuts the face, and limits the growth by assumption. A lack of deposition by the precursor alone, or a window's upper end, is therefore no sign that it's stable. In the other limit, if its carbon can also become graphite with no barrier, which may be too easy, the precursor alone first goes on depositing at 300 °C in rev-vdW-DF2. Only bare C atoms and chains become graphite, so any other fragments can jam the face, and delay that by over 100 K.", "rev-vdW-DF2": 0.0, "r²SCAN+rVV10": 0.0, "optB88-vdW": 0.0, "RPBE": 0.0}, {"member": "Ni(CO)4", "note": "With no Hubbard U, rev-vdW-DF2 forms NiO from its elements with a static energy of -1.50 eV, 40% less in size than r²SCAN+rVV10's -2.51, so it may miss an oxide. The precursor's carbon has no sink in the model's main runs, so any that stays shuts the face, and limits the growth by assumption. A lack of deposition by the precursor alone, or a window's upper end, is therefore no sign that it's stable. In the other limit, if its carbon can also become graphite with no barrier, which may be too easy, the precursor alone first goes on depositing at 75 °C in rev-vdW-DF2. Only bare C atoms and chains become graphite, so any other fragments can jam the face, and delay that by over 100 K. Near or below the simulated amounts of N*, DFT's layers rebuild the face or react, so their saturation is unsure, and a real face may go on reacting.", "rev-vdW-DF2": 0.0, "r²SCAN+rVV10": 0.0, "optB88-vdW": 0.0, "RPBE": 0.0}, {"member": "Ni(EtCp)2", "note": "The precursor's carbon has no sink in the model's main runs, so any that stays shuts the face, and limits the growth by assumption. A lack of deposition by the precursor alone, or a window's upper end, is therefore no sign that it's stable. In the other limit, if its carbon can also become graphite with no barrier, which may be too easy, the precursor alone first goes on depositing at 350 °C in rev-vdW-DF2. Only bare C atoms and chains become graphite, so any other fragments can jam the face, and delay that by over 100 K.", "rev-vdW-DF2": 0.0, "r²SCAN+rVV10": 0.0, "optB88-vdW": 0.0, "RPBE": 0.0}, {"member": "Ni(Me-amd)2", "note": "The precursor's carbon has no sink in the model's main runs, so any that stays shuts the face, and limits the growth by assumption. A lack of deposition by the precursor alone, or a window's upper end, is therefore no sign that it's stable. In the other limit, if its carbon can also become graphite with no barrier, which may be too easy, the precursor alone first goes on depositing at 300 °C in rev-vdW-DF2. Only bare C atoms and chains become graphite, so any other fragments can jam the face, and delay that by over 100 K.", "rev-vdW-DF2": 0.0, "r²SCAN+rVV10": 0.0, "optB88-vdW": 0.0, "RPBE": 0.0}, {"member": "Ni(acac)2", "note": "With no Hubbard U, rev-vdW-DF2 forms NiO from its elements with a static energy of -1.50 eV, 40% less in size than r²SCAN+rVV10's -2.51, so it may miss an oxide. The precursor's carbon has no sink in the model's main runs, so any that stays shuts the face, and limits the growth by assumption. A lack of deposition by the precursor alone, or a window's upper end, is therefore no sign that it's stable. In the other limit, if its carbon can also become graphite with no barrier, which may be too easy, the precursor alone first goes on depositing at 225 °C in rev-vdW-DF2. Only bare C atoms and chains become graphite, so any other fragments can jam the face, and delay that by over 100 K.", "rev-vdW-DF2": 0.0, "r²SCAN+rVV10": 0.0, "optB88-vdW": 0.0, "RPBE": 0.0}, {"member": "Ni(dmap)2", "note": "With no Hubbard U, rev-vdW-DF2 forms NiO from its elements with a static energy of -1.50 eV, 40% less in size than r²SCAN+rVV10's -2.51, so it may miss an oxide. The precursor's carbon has no sink in the model's main runs, so any that stays shuts the face, and limits the growth by assumption. A lack of deposition by the precursor alone, or a window's upper end, is therefore no sign that it's stable. In the other limit, if its carbon can also become graphite with no barrier, which may be too easy, the precursor alone first goes on depositing at 150 °C in rev-vdW-DF2. Only bare C atoms and chains become graphite, so any other fragments can jam the face, and delay that by over 100 K. Growth counts as self-limited at 325 to 350 °C in optB88-vdW, though it's unlimited at a lower temperature. Only thresholds tell the two apart, so it may still rise in step with the dose.", "rev-vdW-DF2": 0.0, "r²SCAN+rVV10": 0.0, "optB88-vdW": 0.0, "RPBE": 0.0}, {"member": "Ni(iPr-dad)2", "note": "The precursor's carbon has no sink in the model's main runs, so any that stays shuts the face, and limits the growth by assumption. A lack of deposition by the precursor alone, or a window's upper end, is therefore no sign that it's stable. In the other limit, if its carbon can also become graphite with no barrier, which may be too easy, the precursor alone first goes on depositing at 200 °C in rev-vdW-DF2. Only bare C atoms and chains become graphite, so any other fragments can jam the face, and delay that by over 100 K. Near or below the simulated amounts of N*, DFT's layers rebuild the face or react, so their saturation is unsure, and a real face may go on reacting.", "rev-vdW-DF2": 0.0, "r²SCAN+rVV10": 0.0, "optB88-vdW": 0.0, "RPBE": 0.0}, {"member": "Ni(tmeda)Cl2", "note": "With shared crowding, 25 K. The precursor's carbon has no sink in the model's main runs, so any that stays shuts the face, and limits the growth by assumption. A lack of deposition by the precursor alone, or a window's upper end, is therefore no sign that it's stable. In the other limit, if its carbon can also become graphite with no barrier, which may be too easy, the precursor alone first goes on depositing at 500 °C in rev-vdW-DF2. Only bare C atoms and chains become graphite, so any other fragments can jam the face, and delay that by over 100 K. Each functional takes free Ni(tmeda)Cl2 at its own lowest spin, with 0 unpaired electrons in rev-vdW-DF2, but 2 in r²SCAN+rVV10 and 2 in RPBE. On the face they all began from rev-vdW-DF2's spin, so one that favours another may bind it too weakly, by up to several tenths of an eV.", "rev-vdW-DF2": 0.0, "r²SCAN+rVV10": 0.0, "optB88-vdW": 25.0, "RPBE": 0.0}, {"member": "NiCl2", "note": "For this halide the functionals may err downhill. rev-vdW-DF2's enthalpy of NiCl2(g) → Ni(s) + Cl2(g) at 25 °C is 0.29 eV, 63% under CCSD(T)'s 0.78 (which uses the metal's measured sublimation), and optB88-vdW's is near it. So their growth, above all by the precursor alone, may be false or begin too cold. In rev-vdW-DF2 NiCl2's dose is over 10,000 times its vapour pressure at 50 to 275 °C, so it would probably just condense there. The model doesn't let it, so any growth there may be false.", "rev-vdW-DF2": 0.0, "r²SCAN+rVV10": 0.0, "optB88-vdW": 0.0, "RPBE": 0.0}, {"member": "NiCp(NO)", "note": "With no Hubbard U, rev-vdW-DF2 forms NiO from its elements with a static energy of -1.50 eV, 40% less in size than r²SCAN+rVV10's -2.51, so it may miss an oxide. The precursor's carbon has no sink in the model's main runs, so any that stays shuts the face, and limits the growth by assumption. A lack of deposition by the precursor alone, or a window's upper end, is therefore no sign that it's stable. In the other limit, if its carbon can also become graphite with no barrier, which may be too easy, the precursor alone first goes on depositing at 300 °C in rev-vdW-DF2. Only bare C atoms and chains become graphite, so any other fragments can jam the face, and delay that by over 100 K.", "rev-vdW-DF2": 0.0, "r²SCAN+rVV10": 0.0, "optB88-vdW": 0.0, "RPBE": 0.0}, {"member": "NiCp2", "note": "The precursor's carbon has no sink in the model's main runs, so any that stays shuts the face, and limits the growth by assumption. A lack of deposition by the precursor alone, or a window's upper end, is therefore no sign that it's stable. In the other limit, if its carbon can also become graphite with no barrier, which may be too easy, the precursor alone first goes on depositing at 275 °C in rev-vdW-DF2. Only bare C atoms and chains become graphite, so any other fragments can jam the face, and delay that by over 100 K.", "rev-vdW-DF2": 0.0, "r²SCAN+rVV10": 0.0, "optB88-vdW": 0.0, "RPBE": 0.0}], "agreement": {"margin": 25.0, "all methods but RPBE": {"on_each_member's_sign": {"agree": 0, "disagree": 0, "too_close_to_tell": 12}, "on_each_pair's_order": {"agree": 0, "disagree": 0, "too_close_to_tell": 66}}, "all methods": {"on_each_member's_sign": {"agree": 0, "disagree": 0, "too_close_to_tell": 12}, "on_each_pair's_order": {"agree": 0, "disagree": 0, "too_close_to_tell": 66}}, "r²SCAN+rVV10 against rev-vdW-DF2": {"on_each_member's_sign": {"agree": 0, "disagree": 0, "too_close_to_tell": 12}, "on_each_pair's_order": {"agree": 0, "disagree": 0, "too_close_to_tell": 66}, "mean_difference": 0.0, "mean_absolute_difference_as_percent_of_the_mean_size": null, "mean_absolute_difference_in_changes_between_members_as_percent_of_their_mean_size": null}, "optB88-vdW against rev-vdW-DF2": {"on_each_member's_sign": {"agree": 0, "disagree": 0, "too_close_to_tell": 12}, "on_each_pair's_order": {"agree": 0, "disagree": 0, "too_close_to_tell": 66}, "mean_difference": 2.08, "mean_absolute_difference_as_percent_of_the_mean_size": null, "mean_absolute_difference_in_changes_between_members_as_percent_of_their_mean_size": null}, "RPBE against rev-vdW-DF2": {"on_each_member's_sign": {"agree": 0, "disagree": 0, "too_close_to_tell": 12}, "on_each_pair's_order": {"agree": 0, "disagree": 0, "too_close_to_tell": 66}, "mean_difference": 0.0, "mean_absolute_difference_as_percent_of_the_mean_size": null, "mean_absolute_difference_in_changes_between_members_as_percent_of_their_mean_size": null}}}]}